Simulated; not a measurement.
{"series": "Selective deposition: HfCp(NMe₂)₃ [(cyclopentadienyl)tris(dimethylamido)hafnium] on a layer of HCOOH [formic acid] on each surface", "what_changes": "the surface", "about": "These values are gathered from the members' own records, and the series may have further members that aren't given here. A pair of members is compared in the methods that have both. The methods disagree on it if two put it in opposite orders, each by more than any stated margin, and it's otherwise too close to tell if one is within that margin. Signs are counted likewise. A percentage is null where the mean size is within the margin. Agreement between methods doesn't show that they're right.", "quantities": [{"quantity": "the whole precursor's adsorption energy on the full layer, in eV", "methods_and_checks": ["Plane-wave PAW DFT on slabs in the DFT code. Learned potentials proposed the structures, r²SCAN+rVV10 converged them, and any other method is a single point on those. Energies have no zero-point terms. Each member has the fastest of its searched reactions, by transition-state theory at 250 °C and 10 Pa, so the sort can change along the series. A product can fall back until its by-product leaves, or until a further step uses it up, which is assumed to take a second. An H atom that splits off an arriving molecule on a metal is assumed not to return. The layer is one packing in a small periodic cell, on an ideal slab, and a missing molecule repeats in every cell. A real layer has a range of gaps, and boundaries and dirt, and can spread aside to make room. A co-reactant can also change it, as by hydrolysing a silane's remaining ligands. So these numbers don't say whether a real film grows. No barrier in a layer has been checked against a measurement. Forty cases on layers were searched again, from another seed and with twice the effort. In r²SCAN+rVV10, 76 bound states moved by 0.06 eV on average (5% of the binding), and three were lower by 0.2 to 0.9 eV. 126 reactions' tops moved by 0.15 eV (13% of their mean distance from the gas's level): 12 were lower by 0.2 to 1.3 eV, and 14 higher by 0.2 to 1.0. So the fastest rate at 250 °C moved over a hundredfold on 17 of 75 faces. Both searches share their potentials and their rules for sites, and can miss the same path. These are calculated steps on ideal slabs, and no forecast of whether or where a film grows, even where the methods agree. A rule that we built on such steps called 22 of 50 published cases of selective deposition rightly (44%), where always saying “no selectivity” gets 25."], "members": [{"member": "bare Cu(111)", "r²SCAN+rVV10": -0.95, "rev-vdW-DF2": -0.84, "optB88-vdW": -1.15}, {"member": "bare Ru(0001)", "r²SCAN+rVV10": -1.12, "rev-vdW-DF2": -0.91, "optB88-vdW": -1.22}, {"member": "bare W(110)", "r²SCAN+rVV10": -0.93, "rev-vdW-DF2": -0.69, "optB88-vdW": -0.99}]}, {"quantity": "the energy of the fastest reaction's top on the full layer, from the reactants, in eV", "methods_and_checks": ["Plane-wave PAW DFT on slabs in the DFT code. Learned potentials proposed the structures, r²SCAN+rVV10 converged them, and any other method is a single point on those. Energies have no zero-point terms. Each member has the fastest of its searched reactions, by transition-state theory at 250 °C and 10 Pa, so the sort can change along the series. A product can fall back until its by-product leaves, or until a further step uses it up, which is assumed to take a second. An H atom that splits off an arriving molecule on a metal is assumed not to return. The layer is one packing in a small periodic cell, on an ideal slab, and a missing molecule repeats in every cell. A real layer has a range of gaps, and boundaries and dirt, and can spread aside to make room. A co-reactant can also change it, as by hydrolysing a silane's remaining ligands. So these numbers don't say whether a real film grows. No barrier in a layer has been checked against a measurement. Forty cases on layers were searched again, from another seed and with twice the effort. In r²SCAN+rVV10, 76 bound states moved by 0.06 eV on average (5% of the binding), and three were lower by 0.2 to 0.9 eV. 126 reactions' tops moved by 0.15 eV (13% of their mean distance from the gas's level): 12 were lower by 0.2 to 1.3 eV, and 14 higher by 0.2 to 1.0. So the fastest rate at 250 °C moved over a hundredfold on 17 of 75 faces. Both searches share their potentials and their rules for sites, and can miss the same path. These are calculated steps on ideal slabs, and no forecast of whether or where a film grows, even where the methods agree. A rule that we built on such steps called 22 of 50 published cases of selective deposition rightly (44%), where always saying “no selectivity” gets 25."], "members": [{"member": "bare Cu(111)", "note": "HfCp(NMe₂)₃ → C₁₁H₂₂HfN₃* + H*, by C–H scission. Somewhere on its path inhibitors have moved across the face, with no barrier calculated for that.", "r²SCAN+rVV10": -0.26, "rev-vdW-DF2": -0.12, "optB88-vdW": -0.44}, {"member": "bare Ru(0001)", "note": "HfCp(NMe₂)₃ → C₁₁H₂₂HfN₃* + H*, by C–H scission. Its product has a HfC₁₁H₂₂N₃ with no bond to the face or the layer. Whether that would stay wasn't calculated. Somewhere on its path inhibitors have moved across the face, with no barrier calculated for that.", "r²SCAN+rVV10": 0.05, "rev-vdW-DF2": 0.32, "optB88-vdW": 0.05}, {"member": "bare W(110)", "note": "HfCp(NMe₂)₃ → C₁₁H₂₂HfN₃* + H*, by C–H scission. Somewhere on its path inhibitors have moved across the face, with no barrier calculated for that.", "r²SCAN+rVV10": 0.36, "rev-vdW-DF2": 0.58, "optB88-vdW": 0.25}]}, {"quantity": "the whole precursor's adsorption energy on the layer with one molecule missing, in eV", "methods_and_checks": ["Plane-wave PAW DFT on slabs in the DFT code. Learned potentials proposed the structures, r²SCAN+rVV10 converged them, and any other method is a single point on those. Energies have no zero-point terms. Each member has the fastest of its searched reactions, by transition-state theory at 250 °C and 10 Pa, so the sort can change along the series. A product can fall back until its by-product leaves, or until a further step uses it up, which is assumed to take a second. An H atom that splits off an arriving molecule on a metal is assumed not to return. The layer is one packing in a small periodic cell, on an ideal slab, and a missing molecule repeats in every cell. A real layer has a range of gaps, and boundaries and dirt, and can spread aside to make room. A co-reactant can also change it, as by hydrolysing a silane's remaining ligands. So these numbers don't say whether a real film grows. No barrier in a layer has been checked against a measurement. Forty cases on layers were searched again, from another seed and with twice the effort. In r²SCAN+rVV10, 76 bound states moved by 0.06 eV on average (5% of the binding), and three were lower by 0.2 to 0.9 eV. 126 reactions' tops moved by 0.15 eV (13% of their mean distance from the gas's level): 12 were lower by 0.2 to 1.3 eV, and 14 higher by 0.2 to 1.0. So the fastest rate at 250 °C moved over a hundredfold on 17 of 75 faces. Both searches share their potentials and their rules for sites, and can miss the same path. These are calculated steps on ideal slabs, and no forecast of whether or where a film grows, even where the methods agree. A rule that we built on such steps called 22 of 50 published cases of selective deposition rightly (44%), where always saying “no selectivity” gets 25."], "members": [{"member": "bare Cu(111)", "r²SCAN+rVV10": -0.97, "rev-vdW-DF2": -0.8, "optB88-vdW": -1.16}, {"member": "bare Ru(0001)", "r²SCAN+rVV10": -1.09, "rev-vdW-DF2": -0.88, "optB88-vdW": -1.2}, {"member": "bare W(110)", "r²SCAN+rVV10": -1.04, "rev-vdW-DF2": -0.86, "optB88-vdW": -1.18}]}, {"quantity": "the energy of the fastest reaction's top on the layer with one molecule missing, from the reactants, in eV", "methods_and_checks": ["Plane-wave PAW DFT on slabs in the DFT code. Learned potentials proposed the structures, r²SCAN+rVV10 converged them, and any other method is a single point on those. Energies have no zero-point terms. Each member has the fastest of its searched reactions, by transition-state theory at 250 °C and 10 Pa, so the sort can change along the series. A product can fall back until its by-product leaves, or until a further step uses it up, which is assumed to take a second. An H atom that splits off an arriving molecule on a metal is assumed not to return. The layer is one packing in a small periodic cell, on an ideal slab, and a missing molecule repeats in every cell. A real layer has a range of gaps, and boundaries and dirt, and can spread aside to make room. A co-reactant can also change it, as by hydrolysing a silane's remaining ligands. So these numbers don't say whether a real film grows. No barrier in a layer has been checked against a measurement. Forty cases on layers were searched again, from another seed and with twice the effort. In r²SCAN+rVV10, 76 bound states moved by 0.06 eV on average (5% of the binding), and three were lower by 0.2 to 0.9 eV. 126 reactions' tops moved by 0.15 eV (13% of their mean distance from the gas's level): 12 were lower by 0.2 to 1.3 eV, and 14 higher by 0.2 to 1.0. So the fastest rate at 250 °C moved over a hundredfold on 17 of 75 faces. Both searches share their potentials and their rules for sites, and can miss the same path. These are calculated steps on ideal slabs, and no forecast of whether or where a film grows, even where the methods agree. A rule that we built on such steps called 22 of 50 published cases of selective deposition rightly (44%), where always saying “no selectivity” gets 25."], "members": [{"member": "bare Cu(111)", "note": "HfCp(NMe₂)₃ → C₁₁H₂₂HfN₃* + H*, by C–H scission.", "r²SCAN+rVV10": -0.59, "rev-vdW-DF2": -0.47, "optB88-vdW": -0.8}, {"member": "bare Ru(0001)", "note": "HfCp(NMe₂)₃ → C₁₁H₂₂HfN₃* + H*, by C–H scission. Its product has a HfC₁₁H₂₂N₃ with no bond to the face or the layer. Whether that would stay wasn't calculated. Somewhere on its path inhibitors have moved across the face, with no barrier calculated for that.", "r²SCAN+rVV10": -0.08, "rev-vdW-DF2": 0.15, "optB88-vdW": -0.14}, {"member": "bare W(110)", "note": "HfCp(NMe₂)₃ → C₁₁H₂₂HfN₃* + H*, by C–H scission. Its product has a HfC₁₁H₂₂N₃ with no bond to the face or the layer. Whether that would stay wasn't calculated.", "r²SCAN+rVV10": 0.0, "rev-vdW-DF2": 0.19, "optB88-vdW": -0.1}]}]}